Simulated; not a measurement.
{"material": "I4₁/a SrMoO₄(001) on I4/mmm SrO₂(001)", "family": "junctions of semiconductors and insulators", "design": {"substrate": "SrO2", "film": "SrMoO4", "fit": 1}, "method": "One abrupt interface between two stoichiometric slabs in vacuum, at 0 K, with the film strained to the substrate. Each crystal was relaxed beforehand in r²SCAN+rVV10 in VASP. The learned potential PET-MAD ranked its faces and endings, and with D3 chose the arrangement, and but for a ferromagnet set the film's thinning and inner displacements and each slab's far face, which DFT holds as they are. r²SCAN+rVV10 in our DFT code (PAW, 480 eV, dipole correction) relaxed up to 6 Å on each side of the interface, and the same atoms of each slab alone, for up to three pairs of endings. The values are those of the pair with the highest work of separation less what its two cuts cost in the potential. Band edges are those of the unstrained bulk crystals in HSE06, plus any spin–orbit shift from r²SCAN in VASP, lined up by the atoms' potentials in each slab's middle, and followed to the interface along any field there.", "check_against_measurements": {"summary": "The valence offsets were compared with published measurements on 103 pairs, whatever face was measured, and the conduction offsets on 40, many of them derived from measured gaps. They were 0.91 and 0.93 eV off (root mean square). Half of the valence offsets were within 0.38 eV, but 19 missed by over 1 eV, and the worst by 3.9 eV. Sorted afterwards, those with a face that is said to be made neutral by a partly filled plane, or with a warning of a field, did no better than predicting no change, and those with a gap of over 6 eV were about 1.2 eV off. The work and the dipole are unchecked. About a fifth of the library was added after this comparison: most of its magnets, ordered alloys and semimetals, every crystal of over 24 atoms, and those with Pr, Nd or a noble gas.", "properties": {"valence offset": {"bar": "missed, with a mean error in a change of 0.92 eV, against a bar of 0.35 and 1.76 for predicting no change", "least_change_taken_as_resolved": "0.95 eV"}, "conduction offset": {"bar": "missed, with a mean error in a change of 0.70 eV, against a bar of 0.35 and 1.42 for predicting no change", "least_change_taken_as_resolved": "0.95 eV"}}}, "known_limit": "Our DFT code often warns that a k-mesh, which is shifted off Γ, lacks the crystal's symmetry. For 107 bulk crystals with that warning, the HSE06 gaps were within 0.1 eV of VASP's. Its effect on the slabs is untested.", "warnings": ["Nothing tests whether the two crystals would react, or whether this interface could be grown. Other faces, endings or oxygen contents can give very different values."], "substrate": {"formula": "SrO2", "space_group": "I4/mmm", "lattice_lengths_A": [3.532, 3.532, 6.64], "face": "(001)", "cells_in_the_ending": 1, "outer_planes_before_relaxing": "O, Sr at 0.7 Å, O at 1.5 Å", "hse06_gap_eV": 4.7, "spin_orbit_coupling_included": true, "bare_ionisation_energy_eV": 5.97, "bare_electron_affinity_eV": 1.27}, "film": {"formula": "SrMoO4", "space_group": "I4_1/a", "lattice_lengths_A": [5.392, 5.392, 11.893], "face": "(001)", "cells_in_the_ending": 1, "outer_planes_before_relaxing": "O₂, SrMo at 1.0 Å, O₂ at 2.0 Å, O₂ at 3.0 Å", "hse06_gap_eV": 5.18, "spin_orbit_coupling_included": true, "bare_ionisation_energy_eV": 8.21, "bare_electron_affinity_eV": 3.03}, "fit": "2 cells of SrMoO₄(001) on 5 of SrO₂(001), with [1-10] along [120], in 62.4 Å² and 174 atoms; the film is strained by +3.6% and +3.6% in the plane and −3.1% along its normal", "values": {"valence_offset_eV": -1.85, "conduction_offset_eV": -1.38, "work_of_separation_J_per_m2": 0.47, "shortest_distance_across_A": 2.5, "interface_dipole_eV": 0.39, "alignment": "staggered (type II), with the lower conduction edge in SrMoO₄ and the higher valence edge in SrO₂"}, "standard_errors": {}, "definitions": {"valence_offset_eV": "The film's valence edge less the substrate's.", "conduction_offset_eV": "The film's conduction edge less the substrate's.", "work_of_separation_J_per_m2": "The energy to part the interface into two relaxed slabs, with the film still strained.", "shortest_distance_across_A": "The shortest distance between an atom of the substrate and one of the film.", "interface_dipole_eV": "How far joining raises the film's levels against the substrate's, from where a common vacuum level puts them."}, "search": ["the learned potential PET-MAD, with D3's dispersion, relaxed 32 placings, and has a work of separation of 0.47 J/m² for this one", "SrO₂ ends, before relaxing and in one cell of its face, in O, Sr at 0.7 Å, O at 1.5 Å", "SrMoO₄ ends, before relaxing and in one cell of its face, in O₂, SrMo at 1.0 Å, O₂ at 2.0 Å, O₂ at 3.0 Å"], "other_endings": [], "bonding": "shortest distance across 2.50 Å (O–O, the film's atom first); contacts within 1.17 times their covalent radii and 0.7 Å of both atoms' shortest: O–Sr 6.4 per nm² at 2.58–2.77 Å, Sr–O 3.2 per nm² at 2.58–2.60 Å", "structure": {"cell_A": [[3.532, 7.063, 0.0], [-7.063, 3.532, 0.0], [0.0, 0.0, 53.76]], "symbols": "O Sr O O Sr O O Sr O O Sr O O Sr O O Sr O O Sr O O Sr O O Sr O O Sr O O Sr O O Sr O O Sr O O Sr O O Sr O O Sr O O Sr O O Sr O O Sr O O Sr O O Sr O O Sr O O Sr O O Sr O O Sr O O Sr O O Sr O O Sr O O Sr O O Sr O O O Sr Mo O O O O Sr Mo O O O O Sr Mo O O O O Sr Mo O O O O Sr Mo O O O O Sr Mo O O O O Sr Mo O O O O Sr Mo O O O O Sr Mo O O O O Sr Mo O O O O Sr Mo O O O O Sr Mo O O O O Sr Mo O O O O Sr Mo O O", "substrate_atoms": 90, "positions_from_the_learned_potential_A": [[-0.0, 7.06, 7.22], [-1.77, 5.29, 8.02], [-0.0, 7.06, 8.73], [-1.78, 5.3, 10.57], [-3.54, 3.53, 11.32], [-1.77, 5.3, 12.06], [-3.53, 3.53, 13.88], [-1.77, 5.3, 14.63], [-3.53, 3.53, 15.38], [-1.77, 5.3, 17.2], [-3.53, 3.53, 17.95], [-1.77, 5.3, 18.7], [-3.53, 3.53, 20.52], [-1.77, 5.32, 21.26], [-3.49, 3.56, 22.0], [-1.82, 5.37, 24.25], [-3.56, 3.54, 24.44], [-1.83, 5.18, 25.75], [-3.54, 3.52, 7.22], [-1.77, 8.82, 8.02], [-3.53, 3.53, 8.73], [-1.78, 8.83, 10.57], [-3.54, 7.06, 11.32], [-1.77, 8.83, 12.06], [-3.53, 7.06, 13.88], [-1.77, 8.83, 14.63], [-3.53, 7.06, 15.38], [-1.77, 8.83, 17.2], [-3.53, 7.06, 17.95], [-1.77, 8.83, 18.7], [-3.53, 7.06, 20.52], [-1.77, 8.8, 21.3], [-3.53, 7.06, 22.02], [-1.7, 8.86, 23.77], [-3.53, 7.07, 25.22], [-1.75, 8.9, 25.25], [-3.54, 7.06, 7.22], [-5.3, 5.29, 8.02], [-3.53, 7.06, 8.73], [-5.31, 5.3, 10.57], [3.53, 7.06, 11.32], [-5.3, 5.3, 12.06], [0.0, 0.0, 13.88], [-5.3, 5.3, 14.63], [0.0, 0.0, 15.38], [-5.3, 5.3, 17.2], [0.0, 0.0, 17.95], [-5.3, 5.3, 18.7], [0.0, 0.0, 20.52], [-5.3, 5.32, 21.3], [3.5, 7.02, 22.0], [-5.37, 5.28, 23.77], [-7.04, 3.53, 24.44], [-5.31, 5.24, 25.25], [3.53, 7.06, 7.22], [1.76, 5.29, 8.02], [-3.53, 10.59, 8.73], [1.76, 5.3, 10.57], [-0.0, 3.53, 11.32], [1.77, 5.3, 12.06], [-0.0, 3.53, 13.88], [1.77, 5.3, 14.63], [-0.0, 3.53, 15.38], [1.77, 5.3, 17.2], [-0.0, 3.53, 17.95], [1.77, 5.3, 18.7], [-0.0, 3.53, 20.52], [1.77, 5.27, 21.25], [-0.02, 3.59, 22.02], [1.8, 5.24, 24.28], [-0.03, 3.49, 24.77], [1.89, 5.47, 25.77], [-0.0, 3.52, 7.22], [-1.77, 1.76, 8.02], [-0.0, 3.53, 8.73], [-1.78, 1.77, 10.57], [-0.0, 7.06, 11.32], [-1.77, 1.77, 12.06], [-0.0, 7.06, 13.88], [-1.77, 1.77, 14.63], [-0.0, 7.06, 15.38], [-1.77, 1.77, 17.2], [-0.0, 7.06, 17.95], [-1.77, 1.77, 18.7], [-0.0, 7.06, 20.52], [-1.77, 1.76, 21.28], [0.03, 7.0, 22.02], [-1.77, 1.77, 23.8], [0.02, 7.1, 24.79], [-1.77, 1.77, 25.3], [-3.08, 3.03, 46.54], [-2.2, 5.8, 46.54], [-0.87, 7.96, 45.56], [2.66, 6.19, 45.56], [-2.89, 9.31, 44.66], [1.14, 6.61, 44.67], [-3.23, 2.13, 43.69], [-2.06, 6.71, 43.7], [-5.29, 3.54, 42.75], [-3.52, 7.07, 42.74], [-3.19, 8.52, 41.77], [1.44, 7.39, 41.77], [-1.23, 6.5, 40.83], [-4.06, 2.34, 40.83], [2.66, 6.19, 39.85], [-0.87, 7.95, 39.86], [0.58, 7.61, 38.88], [-2.32, 8.31, 38.88], [-1.44, 5.66, 37.95], [-3.84, 3.19, 37.95], [-3.52, 7.07, 36.98], [-5.29, 3.54, 36.97], [0.36, 6.76, 36.0], [-2.11, 9.15, 36.0], [-2.99, 2.97, 35.07], [-2.29, 5.87, 35.07], [-0.87, 7.96, 34.1], [2.66, 6.19, 34.1], [-2.95, 9.37, 33.13], [1.21, 6.54, 33.12], [-3.22, 2.1, 32.13], [-2.08, 6.74, 32.19], [-5.29, 3.55, 31.2], [-3.52, 7.08, 31.21], [-3.15, 8.54, 30.25], [1.43, 7.39, 30.19], [-1.29, 6.45, 29.4], [-4.09, 2.44, 29.17], [2.53, 6.16, 28.31], [-1.06, 7.94, 28.43], [0.24, 7.48, 27.33], [-2.55, 8.19, 27.53], [2.22, 4.8, 46.54], [-0.43, 0.5, 46.54], [0.89, 2.66, 45.56], [-2.64, 4.42, 45.56], [-1.12, 4.01, 44.66], [-4.16, 4.84, 44.67], [-4.99, 7.43, 43.69], [-0.29, 1.42, 43.7], [0.01, 5.31, 42.75], [-1.76, 1.77, 42.74], [-1.43, 3.22, 41.77], [-3.86, 5.62, 41.77], [0.54, 1.2, 40.83], [1.24, 4.11, 40.83], [-2.64, 4.42, 39.85], [0.89, 2.66, 39.86], [-4.72, 5.84, 38.88], [-0.56, 3.01, 38.88], [-6.74, 3.89, 37.95], [1.46, 4.96, 37.95], [-1.76, 1.78, 36.98], [0.01, 5.31, 36.97], [-4.94, 4.99, 36.0], [-0.34, 3.85, 36.0], [2.31, 4.74, 35.07], [-0.52, 0.58, 35.07], [0.89, 2.66, 34.1], [-2.64, 4.42, 34.1], [-1.19, 4.08, 33.13], [-4.09, 4.77, 33.12], [-4.96, 7.41, 32.19], [-0.29, 1.46, 32.12], [0.01, 5.31, 31.27], [-1.76, 1.78, 31.17], [-1.42, 3.23, 30.2], [-3.89, 5.61, 30.25], [-6.49, 4.66, 29.18], [1.3, 4.18, 29.39], [-2.52, 4.46, 28.32], [1.07, 2.68, 28.42], [-4.49, 5.96, 27.53], [-0.22, 3.14, 27.32]], "relaxed_positions_A": [[-0.0, 7.06, 7.22], [-1.77, 5.29, 8.02], [-0.0, 7.06, 8.73], [-1.78, 5.3, 10.57], [-3.54, 3.53, 11.32], [-1.77, 5.3, 12.06], [-3.53, 3.53, 13.88], [-1.77, 5.3, 14.63], [-3.53, 3.53, 15.38], [-1.77, 5.3, 17.2], [-3.53, 3.53, 17.95], [-1.77, 5.3, 18.7], [-3.53, 3.53, 20.52], [-1.77, 5.32, 21.22], [-3.48, 3.58, 22.0], [-1.8, 5.37, 24.28], [-3.56, 3.54, 24.41], [-1.91, 5.12, 25.76], [-3.54, 3.52, 7.22], [-1.77, 8.82, 8.02], [-3.53, 3.53, 8.73], [-1.78, 8.83, 10.57], [-3.54, 7.06, 11.32], [-1.77, 8.83, 12.06], [-3.53, 7.06, 13.88], [-1.77, 8.83, 14.63], [-3.53, 7.06, 15.38], [-1.77, 8.83, 17.2], [-3.53, 7.06, 17.95], [-1.77, 8.83, 18.7], [-3.53, 7.06, 20.52], [-1.77, 8.8, 21.3], [-3.53, 7.06, 22.02], [-1.7, 8.84, 23.77], [-3.53, 7.07, 25.16], [-1.75, 8.9, 25.25], [-3.54, 7.06, 7.22], [-5.3, 5.29, 8.02], [-3.53, 7.06, 8.73], [-5.31, 5.3, 10.57], [3.53, 7.06, 11.32], [-5.3, 5.3, 12.06], [0.0, 0.0, 13.88], [-5.3, 5.3, 14.63], [0.0, 0.0, 15.38], [-5.3, 5.3, 17.2], [0.0, 0.0, 17.95], [-5.3, 5.3, 18.7], [0.0, 0.0, 20.52], [-5.29, 5.32, 21.3], [3.49, 7.02, 22.0], [-5.36, 5.29, 23.76], [-7.04, 3.53, 24.41], [-5.31, 5.23, 25.25], [3.53, 7.06, 7.22], [1.76, 5.29, 8.02], [-3.53, 10.59, 8.73], [1.76, 5.3, 10.57], [-0.0, 3.53, 11.32], [1.77, 5.3, 12.06], [0.0, 3.53, 13.88], [1.77, 5.3, 14.63], [0.0, 3.53, 15.38], [1.77, 5.3, 17.2], [0.0, 3.53, 17.95], [1.77, 5.3, 18.7], [0.0, 3.53, 20.52], [1.77, 5.27, 21.22], [-0.02, 3.6, 22.02], [1.79, 5.23, 24.3], [-0.04, 3.47, 24.73], [1.94, 5.49, 25.77], [-0.0, 3.52, 7.22], [-1.77, 1.76, 8.02], [-0.0, 3.53, 8.73], [-1.78, 1.77, 10.57], [-0.0, 7.06, 11.32], [-1.77, 1.77, 12.06], [0.0, 7.06, 13.88], [-1.77, 1.77, 14.63], [0.0, 7.06, 15.38], [-1.77, 1.77, 17.2], [0.0, 7.06, 17.95], [-1.77, 1.77, 18.7], [0.0, 7.06, 20.52], [-1.77, 1.77, 21.27], [0.03, 6.99, 22.02], [-1.77, 1.77, 23.8], [0.03, 7.12, 24.74], [-1.77, 1.77, 25.29], [-3.08, 3.03, 46.47], [-2.2, 5.8, 46.48], [-0.88, 7.96, 45.49], [2.66, 6.19, 45.5], [-2.89, 9.31, 44.6], [1.13, 6.6, 44.61], [-3.23, 2.13, 43.63], [-2.06, 6.71, 43.63], [-5.29, 3.54, 42.69], [-3.52, 7.07, 42.68], [-3.19, 8.52, 41.71], [1.44, 7.39, 41.71], [-1.23, 6.5, 40.77], [-4.06, 2.34, 40.77], [2.66, 6.19, 39.79], [-0.88, 7.95, 39.79], [0.58, 7.61, 38.82], [-2.33, 8.31, 38.82], [-1.44, 5.66, 37.89], [-3.84, 3.19, 37.88], [-3.52, 7.07, 36.91], [-5.29, 3.54, 36.91], [0.36, 6.76, 35.94], [-2.11, 9.15, 35.94], [-2.99, 2.97, 35.01], [-2.29, 5.87, 35.01], [-0.88, 7.96, 34.03], [2.66, 6.19, 34.03], [-2.95, 9.37, 33.06], [1.21, 6.54, 33.06], [-3.21, 2.1, 32.08], [-2.09, 6.73, 32.15], [-5.29, 3.54, 31.11], [-3.52, 7.07, 31.16], [-3.15, 8.53, 30.2], [1.43, 7.39, 30.13], [-1.3, 6.44, 29.37], [-4.09, 2.43, 29.14], [2.51, 6.15, 28.21], [-1.06, 7.94, 28.4], [0.22, 7.47, 27.3], [-2.55, 8.18, 27.51], [2.22, 4.8, 46.47], [-0.43, 0.5, 46.48], [0.89, 2.66, 45.49], [-2.64, 4.42, 45.5], [-1.12, 4.01, 44.6], [-4.16, 4.84, 44.61], [-4.99, 7.43, 43.63], [-0.29, 1.42, 43.63], [0.01, 5.31, 42.69], [-1.76, 1.77, 42.68], [-1.43, 3.22, 41.71], [-3.86, 5.62, 41.71], [0.54, 1.2, 40.77], [1.24, 4.11, 40.77], [-2.64, 4.42, 39.79], [0.89, 2.66, 39.79], [-4.72, 5.84, 38.82], [-0.56, 3.01, 38.82], [-6.74, 3.89, 37.89], [1.46, 4.96, 37.88], [-1.76, 1.78, 36.91], [0.01, 5.31, 36.91], [-4.94, 4.99, 35.94], [-0.35, 3.85, 35.94], [2.3, 4.74, 35.01], [-0.53, 0.58, 35.01], [0.89, 2.66, 34.03], [-2.64, 4.42, 34.03], [-1.19, 4.08, 33.06], [-4.09, 4.77, 33.06], [-4.96, 7.42, 32.15], [-0.3, 1.46, 32.08], [0.01, 5.31, 31.2], [-1.76, 1.78, 31.11], [-1.41, 3.23, 30.13], [-3.9, 5.61, 30.2], [-6.5, 4.65, 29.14], [1.31, 4.18, 29.37], [-2.5, 4.47, 28.21], [1.07, 2.68, 28.39], [-4.5, 5.96, 27.5], [-0.21, 3.15, 27.29]], "largest_force_eV_per_A": 0.037}, "notes_on_the_results": {"warnings": ["In the slab of SrMoO₄, the elements' potentials have shifted from the bulk's by amounts that differ by 0.38 eV, and their mean places its edges."]}, "run_times": ["structure search with the learned potential PET-MAD and D3 (174 atoms): 469 s on 16 vCPUs (AMD EPYC).", "r²SCAN+rVV10 potentials and edges of a bulk crystal in our DFT code, 2 runs (3 to 12 atoms): 7 to 10 s each on 16 vCPUs (Intel Xeon).", "HSE06 band edges of a bulk crystal in our DFT code, 2 runs (3 to 12 atoms): 8 to 11 s each on 16 vCPUs (AMD EPYC, Intel Xeon).", "r²SCAN+rVV10 relaxation of a slab in our DFT code, 3 runs (84 to 174 atoms): 21 to 445 s each on 16 vCPUs (AMD EPYC).", "r²SCAN+rVV10 single point of a slab in our DFT code, 3 runs (84 to 174 atoms): 103 to 285 s each on 16 vCPUs (AMD EPYC, Intel Xeon)."]}